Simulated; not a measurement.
{"material": "F-43m BN(100) on R-3c Al₂O₃(11-23)", "family": "junctions of semiconductors and insulators", "design": {"substrate": "Al2O3", "film": "BN F-43m", "fit": 1}, "method": "One abrupt interface between two stoichiometric slabs in vacuum, at 0 K, with the film strained to the substrate. Indices are on the axes of each space group's standard setting. Each crystal was relaxed beforehand in r²SCAN+rVV10 in VASP. The learned potential PET-MAD ranked its faces and endings, and with D3 chose the arrangement, and but for magnetic metals and some other magnets set the film's thinning and inner displacements and each slab's far face, which DFT holds as they are. r²SCAN+rVV10 in our DFT code (PAW, 480 eV, dipole correction) relaxed up to 6 Å on each side of the interface, and the same atoms of each slab alone, for up to three pairs of endings. The values are those of the pair with the highest work of separation less the cost of its two cuts, which is the potential's less what the bare slabs gain in DFT. Band edges are those of the unstrained bulk crystals in HSE06, plus any spin–orbit shift from r²SCAN in VASP, lined up by the atoms' potentials in each slab's middle, and followed to the interface along any field there.", "check_against_measurements": {"summary": "The valence offsets were compared with published measurements on 103 pairs, whatever face was measured, and the conduction offsets on 40, many of them derived from measured gaps. They were 0.91 and 0.93 eV off (root mean square). Half of the valence offsets were within 0.38 eV, but 19 missed by over 1 eV, and the worst by 3.9 eV. Sorted afterwards, those with a face that is said to be made neutral by a partly filled plane, or with a warning of a field, did no better than predicting no change, and those with a gap of over 6 eV were about 1.2 eV off. The work and the dipole are unchecked. About a fifth of the library was added after this comparison: most of its magnets, ordered alloys and semimetals, every crystal of over 24 atoms, and those with Pr, Nd or a noble gas.", "properties": {"valence offset": {"bar": "missed, with a mean error in a change of 0.92 eV, against a bar of 0.35 and 1.76 for predicting no change", "least_change_taken_as_resolved": "0.95 eV"}, "conduction offset": {"bar": "missed, with a mean error in a change of 0.70 eV, against a bar of 0.35 and 1.42 for predicting no change", "least_change_taken_as_resolved": "0.95 eV"}}}, "known_limit": "Our DFT code often warns that a k-mesh, which is shifted off Γ, lacks the crystal's symmetry. For 107 bulk crystals with that warning, the HSE06 gaps were within 0.1 eV of VASP's. Its effect on the slabs is untested.", "warnings": ["Nothing tests how far the two crystals would react in time, or whether this interface could be grown. Other faces, endings or oxygen contents can give very different values."], "caution": "Some of these results are doubtful; see the notes after them.", "substrate": {"formula": "Al2O3", "space_group": "R-3c", "lattice_lengths_A": [4.749, 4.749, 12.952], "face": "(11-23)", "cells_in_the_ending": 1, "outer_planes_before_relaxing": "Al, AlO₃ at 0.8 Å, AlO₃ at 1.1 Å, Al₂ at 2.0 Å (the cut goes through a plane of Al₂, and leaves it partly filled, with Al)", "on_the_relaxed_bare_face": "each element's outermost atom lies at a depth of 0.0 Å for O and 0.0 Å for Al", "hse06_gap_eV": 8.2, "r2scan_rvv10_gap_without_spin_orbit_coupling_eV": 7.18, "spin_orbit_coupling_included": false, "bare_ionisation_energy_eV": 7.59, "bare_electron_affinity_eV": -0.61}, "film": {"formula": "BN", "space_group": "F-43m", "lattice_lengths_A": [3.611, 3.611, 3.611], "face": "(100)", "cells_in_the_ending": 2, "outer_planes_before_relaxing": "B, N₂ at 0.9 Å, B₂ at 1.8 Å, N₂ at 2.7 Å", "on_the_relaxed_bare_face": "each element's outermost atom lies at a depth of 0.0 Å for B and 0.4 Å for N", "note": "The lattice lengths are the unstrained crystal's, and the bare levels the strained film's.", "hse06_gap_eV": 5.79, "r2scan_rvv10_gap_without_spin_orbit_coupling_eV": 4.96, "spin_orbit_coupling_included": false, "bare_ionisation_energy_eV": 6.54, "bare_electron_affinity_eV": 0.75}, "fit": "6 cells of BN(100) on 1 of Al₂O₃(11-23), with [011] along [01-1-1], in 40.5 Å² and 176 atoms; the film is strained by +4.7% and −1.0% in the plane and −0.7% along its normal", "values": {"valence_offset_eV": 2.81, "conduction_offset_eV": 0.41, "work_of_separation_J_per_m2": 3.22, "shortest_distance_across_A": 1.45, "interface_dipole_eV": 1.76, "alignment": "staggered (type II), with the lower conduction edge in Al₂O₃ and the higher valence edge in BN"}, "standard_errors": {"valence_offset_eV": 0.07, "conduction_offset_eV": 0.07, "interface_dipole_eV": 0.07}, "definitions": {"valence_offset_eV": "The film's valence edge less the substrate's.", "conduction_offset_eV": "The film's conduction edge less the substrate's.", "work_of_separation_J_per_m2": "The energy to part the interface into two relaxed slabs, with the film still strained.", "shortest_distance_across_A": "The shortest distance between an atom of the substrate and one of the film.", "interface_dipole_eV": "How far joining raises the film's levels against the substrate's, from where a common vacuum level puts them.", "standard_errors": "Rough allowances for tied endings, a field in a slab, charge in r²SCAN's bands or a semimetal's gap on the k-mesh. They aren't statistical, and leave out the method's own error."}, "search": ["the learned potential PET-MAD, with D3's dispersion, relaxed 32 placings of 2 pairs of endings, and has a work of separation of 3.49 J/m² for this one", "Al₂O₃ ends, before relaxing and in one cell of its face, in Al, AlO₃ at 0.8 Å, AlO₃ at 1.1 Å, Al₂ at 2.0 Å (the cut goes through a plane of Al₂, and leaves it partly filled, with Al)", "BN(100) is made neutral by a partly filled outer plane, and ends, before relaxing and in 2 cells of its face, in B, N₂ at 0.9 Å, B₂ at 1.8 Å, N₂ at 2.7 Å"], "other_endings": [], "bonding": "shortest distance across 1.45 Å (B–O, the film's atom first); contacts within 1.17 times their covalent radii and 0.7 Å of both atoms' shortest: B–O 7.4 per nm² at 1.45–1.49 Å, N–Al 9.9 per nm² at 1.84–2.19 Å", "structure": {"cell_A": [[5.115, 0.0, 0.0], [2.205, 7.925, 0.0], [0.0, 0.0, 43.2]], "symbols": "Al O Al O O Al O O O Al Al O O O Al Al O O O Al Al O O O Al Al O O O Al Al O O O Al Al O O O Al Al O O O Al Al O O O Al Al O Al O O Al O O O Al Al O O O Al Al O O O Al Al O O O Al Al O O O Al B N N B B N N B B N N B B N N B B N N B B N N B B N N B B N N B B N N B B N N B B N N B B N N B B N N B B N N B B N N B B N N B B N N B B N N B B N N B B N N B B N N B B N N B B N N B B N N B", "substrate_atoms": 80, "positions_from_the_learned_potential_A": [[4.42, 0.34, 6.55], [2.74, 0.62, 6.56], [2.48, 4.96, 6.9], [3.43, 3.36, 6.72], [4.1, 5.74, 6.74], [2.05, 2.3, 7.04], [6.19, 3.88, 6.83], [0.41, 1.46, 7.06], [6.71, 6.6, 6.98], [4.78, 6.99, 7.76], [4.71, 4.22, 7.74], [2.78, 4.92, 8.73], [3.49, 7.65, 8.87], [2.01, 2.16, 8.89], [5.37, 1.39, 8.92], [2.02, 6.52, 9.11], [3.9, 0.23, 8.99], [5.4, 5.72, 9.03], [4.57, 3.01, 9.2], [2.79, 3.53, 9.87], [2.47, 0.74, 10.1], [0.64, 1.24, 10.77], [1.32, 4.02, 10.92], [2.0, 6.44, 10.92], [5.32, 5.63, 10.93], [5.0, 2.88, 11.16], [3.88, 4.5, 11.16], [3.21, 2.07, 11.16], [4.56, 7.27, 11.33], [2.77, 7.77, 11.97], [2.44, 5.01, 12.2], [5.76, 5.51, 12.84], [4.23, 0.36, 13.01], [4.91, 2.79, 13.01], [3.12, 1.98, 13.01], [5.0, 7.15, 13.24], [1.68, 0.84, 13.24], [3.21, 6.34, 13.24], [2.35, 3.61, 13.41], [5.68, 4.11, 14.05], [5.35, 1.36, 14.28], [3.56, 1.86, 14.92], [4.23, 4.63, 15.09], [4.91, 7.06, 15.09], [3.12, 6.25, 15.09], [2.79, 3.49, 15.32], [1.68, 5.11, 15.32], [1.0, 2.68, 15.32], [2.35, 7.88, 15.49], [3.47, 0.46, 16.13], [5.35, 5.63, 16.36], [3.56, 6.12, 17.0], [0.91, 2.59, 17.17], [2.03, 0.97, 17.17], [2.7, 3.4, 17.17], [2.8, 7.77, 17.38], [4.59, 1.46, 17.41], [6.12, 6.94, 17.36], [5.28, 4.23, 17.59], [3.46, 4.73, 18.24], [3.15, 2.0, 18.46], [1.37, 2.46, 19.13], [2.03, 5.28, 19.38], [2.64, 7.63, 19.25], [6.01, 6.89, 19.13], [5.69, 4.11, 19.48], [4.61, 5.74, 19.47], [3.9, 3.31, 19.52], [3.1, 0.58, 19.61], [1.23, 1.01, 20.31], [3.22, 6.26, 20.58], [6.67, 6.8, 21.66], [4.93, 1.51, 21.26], [5.56, 4.07, 21.27], [4.07, 3.04, 21.44], [3.48, 0.46, 21.55], [2.48, 2.01, 21.79], [4.08, 7.55, 21.37], [3.18, 4.71, 21.86], [1.48, 4.57, 22.52], [3.94, 7.19, 36.65], [2.67, 7.19, 36.27], [5.21, 7.18, 36.27], [2.72, 5.87, 35.38], [5.28, 5.86, 35.39], [6.55, 5.88, 34.47], [4.23, 0.57, 34.48], [3.94, 7.19, 33.58], [6.5, 7.19, 33.58], [2.66, 7.19, 32.69], [5.22, 7.19, 32.69], [2.72, 5.87, 31.8], [5.27, 5.87, 31.8], [6.55, 5.87, 30.9], [4.23, 0.58, 30.9], [3.94, 7.19, 30.01], [6.49, 7.19, 30.01], [2.66, 7.19, 29.11], [5.22, 7.19, 29.11], [2.95, 0.58, 28.21], [5.27, 5.87, 28.21], [6.55, 5.87, 27.32], [4.23, 0.58, 27.32], [3.94, 7.2, 26.44], [6.5, 7.2, 26.43], [2.67, 7.2, 25.54], [5.21, 7.19, 25.56], [2.93, 0.53, 24.58], [5.26, 5.87, 24.72], [6.57, 5.85, 23.84], [4.16, 0.42, 23.63], [6.59, 7.05, 23.07], [4.17, 1.9, 36.65], [2.9, 1.9, 36.27], [5.44, 1.9, 36.27], [2.95, 0.58, 35.38], [0.4, 0.58, 35.39], [1.67, 0.6, 34.47], [1.56, 3.21, 34.48], [4.17, 1.9, 33.58], [1.62, 1.9, 33.58], [2.89, 1.9, 32.69], [5.45, 1.9, 32.69], [2.95, 0.58, 31.8], [0.4, 0.58, 31.8], [1.67, 0.58, 30.9], [1.56, 3.22, 30.9], [4.17, 1.9, 30.01], [1.62, 1.9, 30.01], [2.89, 1.9, 29.11], [5.45, 1.9, 29.11], [5.39, 3.22, 28.21], [0.4, 0.58, 28.21], [1.67, 0.58, 27.32], [1.56, 3.22, 27.32], [4.17, 1.9, 26.42], [1.61, 1.9, 26.4], [2.92, 1.91, 25.51], [5.41, 1.91, 25.5], [5.37, 3.22, 24.6], [0.4, 0.59, 24.57], [1.65, 0.7, 23.77], [1.55, 3.18, 23.72], [1.8, 1.9, 23.05], [1.5, 4.54, 36.65], [5.34, 4.55, 36.27], [2.77, 4.54, 36.27], [5.39, 3.22, 35.38], [2.84, 3.22, 35.39], [4.11, 3.24, 34.47], [4.0, 5.85, 34.48], [1.5, 4.54, 33.58], [4.06, 4.54, 33.58], [5.33, 4.54, 32.69], [2.78, 4.54, 32.69], [5.39, 3.22, 31.8], [2.84, 3.22, 31.8], [4.11, 3.22, 30.9], [4.0, 5.87, 30.9], [1.5, 4.54, 30.01], [4.05, 4.54, 30.01], [5.33, 4.54, 29.11], [2.78, 4.54, 29.11], [2.72, 5.87, 28.21], [2.84, 3.22, 28.21], [4.11, 3.22, 27.32], [4.0, 5.87, 27.32], [1.5, 4.53, 26.44], [4.06, 4.53, 26.44], [5.35, 4.52, 25.55], [2.78, 4.53, 25.55], [2.76, 5.88, 24.71], [2.86, 3.22, 24.63], [4.13, 3.35, 23.64], [4.04, 5.86, 23.86], [3.89, 4.69, 23.15]], "relaxed_positions_A": [[4.42, 0.34, 6.55], [2.74, 0.62, 6.56], [2.48, 4.96, 6.9], [3.43, 3.36, 6.72], [4.1, 5.74, 6.74], [2.05, 2.3, 7.04], [6.19, 3.88, 6.83], [0.41, 1.46, 7.06], [6.71, 6.6, 6.98], [4.78, 6.99, 7.76], [4.71, 4.22, 7.74], [2.78, 4.92, 8.73], [3.49, 7.65, 8.87], [2.01, 2.16, 8.89], [5.37, 1.39, 8.92], [2.02, 6.52, 9.11], [3.9, 0.23, 8.99], [5.4, 5.72, 9.03], [4.57, 3.01, 9.2], [2.79, 3.53, 9.87], [2.47, 0.74, 10.1], [0.64, 1.24, 10.77], [1.32, 4.02, 10.92], [2.0, 6.44, 10.92], [5.32, 5.63, 10.93], [5.0, 2.88, 11.16], [3.88, 4.5, 11.16], [3.21, 2.07, 11.16], [4.56, 7.27, 11.33], [2.77, 7.77, 11.97], [2.44, 5.01, 12.2], [5.76, 5.51, 12.84], [4.23, 0.36, 13.01], [4.91, 2.79, 13.01], [3.12, 1.98, 13.01], [5.0, 7.15, 13.24], [1.68, 0.84, 13.24], [3.21, 6.34, 13.24], [2.35, 3.61, 13.41], [5.68, 4.11, 14.05], [5.35, 1.36, 14.28], [3.56, 1.86, 14.92], [4.23, 4.63, 15.09], [4.91, 7.06, 15.09], [3.12, 6.25, 15.09], [2.79, 3.49, 15.32], [1.68, 5.11, 15.32], [1.0, 2.68, 15.32], [2.35, 7.88, 15.49], [3.47, 0.46, 16.13], [5.35, 5.63, 16.36], [3.56, 6.12, 17.0], [0.91, 2.59, 17.17], [2.03, 0.97, 17.17], [2.7, 3.4, 17.17], [2.8, 7.77, 17.4], [4.59, 1.46, 17.4], [6.12, 6.94, 17.36], [5.28, 4.23, 17.58], [3.46, 4.74, 18.25], [3.16, 1.99, 18.46], [1.37, 2.46, 19.12], [2.02, 5.28, 19.37], [2.65, 7.63, 19.25], [6.0, 6.89, 19.15], [5.69, 4.1, 19.48], [4.6, 5.74, 19.46], [3.9, 3.31, 19.51], [3.1, 0.59, 19.6], [1.26, 1.01, 20.32], [3.21, 6.25, 20.6], [6.69, 6.79, 21.64], [4.94, 1.51, 21.24], [5.56, 4.06, 21.27], [4.07, 3.03, 21.44], [3.5, 0.46, 21.58], [2.47, 2.0, 21.78], [4.1, 7.53, 21.37], [3.16, 4.7, 21.85], [1.48, 4.55, 22.52], [3.93, 7.17, 36.66], [2.66, 7.17, 36.28], [5.2, 7.16, 36.28], [2.71, 5.85, 35.39], [5.27, 5.85, 35.4], [6.54, 5.86, 34.49], [4.22, 0.55, 34.49], [3.93, 7.17, 33.59], [6.49, 7.17, 33.59], [2.65, 7.17, 32.7], [5.21, 7.17, 32.7], [2.71, 5.85, 31.81], [5.27, 5.85, 31.81], [6.54, 5.85, 30.91], [4.22, 0.56, 30.91], [3.93, 7.17, 30.02], [6.49, 7.17, 30.02], [2.65, 7.17, 29.12], [5.21, 7.17, 29.12], [2.94, 0.56, 28.22], [5.27, 5.85, 28.22], [6.54, 5.85, 27.33], [4.22, 0.56, 27.33], [3.93, 7.18, 26.44], [6.48, 7.18, 26.44], [2.65, 7.18, 25.54], [5.2, 7.17, 25.55], [2.92, 0.51, 24.57], [5.25, 5.84, 24.72], [6.56, 5.83, 23.83], [4.14, 0.39, 23.6], [6.6, 7.02, 23.06], [4.16, 1.88, 36.66], [2.9, 1.89, 36.28], [5.43, 1.88, 36.28], [2.94, 0.56, 35.39], [0.39, 0.56, 35.4], [1.66, 0.58, 34.49], [1.55, 3.19, 34.49], [4.16, 1.89, 33.59], [1.61, 1.89, 33.59], [2.89, 1.89, 32.7], [5.44, 1.89, 32.7], [2.94, 0.56, 31.81], [0.39, 0.56, 31.81], [1.67, 0.56, 30.91], [1.55, 3.21, 30.91], [4.16, 1.89, 30.02], [1.61, 1.89, 30.02], [2.89, 1.89, 29.12], [5.44, 1.89, 29.12], [5.38, 3.21, 28.22], [0.39, 0.56, 28.22], [1.67, 0.56, 27.33], [1.55, 3.21, 27.33], [4.16, 1.89, 26.42], [1.6, 1.88, 26.41], [2.91, 1.89, 25.51], [5.4, 1.89, 25.5], [5.37, 3.21, 24.61], [0.4, 0.57, 24.58], [1.63, 0.67, 23.76], [1.55, 3.15, 23.72], [1.78, 1.88, 23.05], [1.49, 4.53, 36.66], [5.34, 4.53, 36.28], [2.76, 4.52, 36.28], [5.38, 3.21, 35.39], [2.83, 3.21, 35.4], [4.1, 3.22, 34.49], [3.99, 5.83, 34.49], [1.49, 4.53, 33.59], [4.05, 4.53, 33.59], [5.33, 4.53, 32.7], [2.77, 4.53, 32.7], [5.38, 3.21, 31.81], [2.83, 3.21, 31.81], [4.11, 3.21, 30.91], [3.99, 5.85, 30.91], [1.49, 4.53, 30.02], [4.05, 4.53, 30.02], [5.33, 4.53, 29.12], [2.77, 4.53, 29.12], [2.71, 5.85, 28.22], [2.83, 3.21, 28.22], [4.11, 3.21, 27.33], [3.99, 5.85, 27.33], [1.49, 4.51, 26.45], [4.05, 4.51, 26.45], [5.34, 4.51, 25.56], [2.77, 4.51, 25.56], [2.74, 5.86, 24.71], [2.84, 3.21, 24.64], [4.14, 3.33, 23.61], [4.02, 5.85, 23.84], [3.9, 4.68, 23.15]], "largest_force_eV_per_A": 0.164}, "notes_on_the_results": {"warnings": ["Al₂O₃'s bare levels, and so the dipole, are those of its partly filled plane, and may be far from a real surface's. So may the line-up, where the crystals hardly bond.", "The slab of BN carries a field, by which its levels are put 0.43 eV lower at the interface than in its middle. The values are less sure for that.", "BN's bare levels, and so the dipole, are those of its partly filled plane, and may be far from a real surface's. So may the line-up, where the crystals hardly bond.", "The crystals have begun to react or mix, and the values include that. These atoms have lost at least half of their shortest bonds to their own crystal, and are bonded to the other: 1 O of Al₂O₃ (from Al to B)."]}, "run_times": ["structure search with the learned potential PET-MAD and D3 (176 atoms): 604 s on 16 vCPUs (AMD EPYC).", "r²SCAN+rVV10 potentials and edges of a bulk crystal in our DFT code, 2 runs (2 to 10 atoms): 5 to 8 s each on 16 vCPUs (AMD EPYC).", "HSE06 band edges of a bulk crystal in our DFT code, 2 runs (2 to 10 atoms): 6 to 20 s each on 16 vCPUs (AMD EPYC, Intel Xeon).", "r²SCAN+rVV10 relaxation of a slab in our DFT code, 4 runs (80 to 176 atoms): 41 to 546 s each on 16 vCPUs (AMD EPYC, Intel Xeon).", "r²SCAN+rVV10 single point of a slab in our DFT code, 3 runs (80 to 176 atoms): 21 to 104 s each on 16 vCPUs (AMD EPYC, Intel Xeon)."]}